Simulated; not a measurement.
{"title": "Br dissolved in IrAl, between its sites and at its vacancies", "series": ["Br in intermetallic compounds, at vacancies", "Br in intermetallic compounds, between the sites", "Light impurities in IrAl, at Al vacancies", "Light impurities in IrAl, at Ir vacancies", "Light impurities in IrAl, between the sites"], "method": "Plane-wave PAW DFT in VASP 6.6.1, in a neutral periodic cell of the ideal crystal, of fixed size, with no spin–orbit coupling. The supercells have no spin, though PBEsol tested the guest's main structures for a moment. The learned potentials PET-OMat-S 1.0 and PET-MAD-S 1.6 proposed structures and shaped the optimiser's steps, and give none of the values. r²SCAN relaxed them with quicker settings: a coarse 2×2×2 k-mesh, a smearing of 0.2 eV, a cutoff of 400 eV, and softer PAW datasets, some with fewer semicore shells. Those also gave the guest's force constants, by central differences with the host held still. Its final energies are single points at 500 eV, with the recommended or harder datasets, on a 5×5×5 mesh in the coarse mesh's density (Harris's energy), extrapolated from a smearing of 0.1 eV to none. For those each structure was given any symmetry that it had within 0.1 Å, and stretched to those datasets' lattice, which was relaxed at 800 eV. r²SCAN+rVV10, PBEsol and RPBE gave single points at those structures on the coarse mesh, stretched to each one's own lattice (for r²SCAN+rVV10 only to first order, by the pressure), and take r²SCAN's correction for the mesh and its force constants. Each relaxed its own gases and elements.", "search": "Each potential relaxed the guest from starts all over the crystal and within 2.8 Å of each vacancy, and shook the lowest forms. Forms with a neighbour of another element in the vacancy, and the guest at that neighbour's site, were also sought. r²SCAN screened the unlike low ones by single points, and relaxed the likeliest. A lower form can be missed, and the guest meets no other defect or guest. Twenty random cases were searched again, harder and from another seed but with the same potentials. They gave no lower interstitial, and one trap that was 0.04 eV lower. ", "definitions": "A solution energy is that of putting one guest atom in the crystal, in the lowest form found, and is positive where that costs energy. It's static unless it has the zero-point energies, of the guest and the gas alone. At a vacancy the guest may take the empty site or lie beside it, and the removed atom joins its own pure element (face-centred cubic Al; face-centred cubic Ir), so those energies are lower in a crystal that is poor in that element, and the sites are not for one equilibrium. A binding energy is that gained when an interstitial guest meets a vacancy that is already there. A solubility is the guests per host atom in equilibrium with 1 bar of each named gas, for an ideal gas and guests that don't meet. Above about −2 it only says how far the guest's activity must fall for the solution to be dilute, and any compound that the guest forms with the host would cap it. Values at a temperature count the guest's own harmonic vibrations and its equivalent places, but not the host's vibrations, expansion, melting or changes of phase, which can be worth a decade or two. A relaxation volume is the defect's swelling of the crystal at a fixed shape: the rise in the cell's pressure times its volume, over the bulk modulus for an even scaling of the perfect crystal. A free crystal's can differ much where the crystal is anisotropic or its atoms shift under pressure, and a small one even in sign. The strain energy is roughly what the even swelling would release, and hasn't been taken off.", "known_errors": "We found no sound measurement for this sort of guest and host, so these values are unchecked. In tests, a still finer mesh moved solution and binding energies by up to 0.07 eV (6%) in eight cases, harder datasets at 600 eV by up to 0.04 eV (1%) in six, and a self-consistent density moved five solution energies by up to 0.03 eV (1%). Seventeen metals' vacancies were within 3% of a second program's. The fine mesh's own correction can be 0.6 eV (20 to 60%), so the other methods, which borrow it, aren't wholly independent. The cell's size wasn't tested. Relaxation volumes come from the coarse mesh, and were up to 12% off for five interstitials, and probably about 20% for copper's vacancy, though one doubtful test gave 50%.", "doubts": ["Some of these results are doubtful; see the notes after them."], "host": {"name": "IrAl", "structure": "CsCl type", "space_group": "Pm-3m (221)", "r²SCAN lattice constants, Å": [2.994, 2.994, 2.994], "r²SCAN bulk modulus, under a uniform stretch with no relaxation, GPa": 253, "supercell": "108 sites, about 13 Å or more from their images", "formation energy, eV per atom": {"r²SCAN": -1.07, "r²SCAN+rVV10": -1.06, "PBEsol": -0.94, "RPBE": -0.94}, "r²SCAN mean Bader charges, e": {"Ir": -2.25, "Al": 2.25}}, "forms": {"as an interstitial": {"solution energy, eV": {"from Br₂ gas": {"static": {"r²SCAN": 11.12, "r²SCAN+rVV10": 11.01, "PBEsol": 10.11, "RPBE": 10.19}, "with zero-point energies": {"r²SCAN": 11.16, "r²SCAN+rVV10": 11.06, "PBEsol": 10.15, "RPBE": 10.23}}, "from HBr, leaving H₂": {"static": {"r²SCAN": 11.66, "r²SCAN+rVV10": 11.55, "PBEsol": 10.64, "RPBE": 10.67}, "with zero-point energies": {"r²SCAN": 11.68, "r²SCAN+rVV10": 11.57, "PBEsol": 10.66, "RPBE": 10.69}}}, "agreement": "r²SCAN, r²SCAN+rVV10, PBEsol and RPBE put the static solution energy from Br₂ gas from 10.11 to 11.12 eV, a spread of 9% of r²SCAN's value.", "log₁₀ of the solubility in this form": {"under Br₂": {"100 °C": {"r²SCAN": -154.8, "r²SCAN+rVV10": -153.4, "PBEsol": -141.3, "RPBE": -142.4}, "400 °C": {"r²SCAN": -87.7, "r²SCAN+rVV10": -86.9, "PBEsol": -80.2, "RPBE": -80.8}, "800 °C": {"r²SCAN": -56.5, "r²SCAN+rVV10": -56.0, "PBEsol": -51.8, "RPBE": -52.2}}, "under HBr and H₂": {"100 °C": {"r²SCAN": -162.5, "r²SCAN+rVV10": -161.0, "PBEsol": -148.8, "RPBE": -149.2}, "400 °C": {"r²SCAN": -92.1, "r²SCAN+rVV10": -91.3, "PBEsol": -84.6, "RPBE": -84.8}, "800 °C": {"r²SCAN": -59.4, "r²SCAN+rVV10": -58.9, "PBEsol": -54.7, "RPBE": -54.8}}}, "r²SCAN's lowest form": {"form": "The guest lies 1.59 Å from the nearest site, which is one of Al.", "guest's nearest atoms' distances, Å": {"Al": [2.16, 2.16], "Ir": [2.3, 2.3, 2.72, 2.72]}, "guest's Bader charge, e": -0.74, "guest's Bader volume, Å³": 15.6, "quanta of the guest's vibrations, meV": [28, 32, 42], "relaxation volume, Å³": 33.5, "strain energy of the fixed cell, eV": 0.61, "atoms around the guest (x y z from it, Å)": "Al 0.71 0.00 -2.04; Al 0.71 0.00 2.04; Ir -1.27 -1.91 0.00; Ir -1.27 1.91 0.00; Ir 2.24 1.54 0.00; Ir 2.24 -1.54 0.00; Al -2.51 0.00 1.43; Al -2.51 0.00 -1.43; Al 0.53 -2.99 1.44; Al 0.53 2.99 -1.44; Al 0.53 2.99 1.44; Al 0.53 -2.99 -1.44"}, "other low forms": [{"static energy over that form, eV": {"r²SCAN": 0.0, "r²SCAN+rVV10": 0.01, "PBEsol": -0.03, "RPBE": -0.03}, "in r²SCAN": {"form": "The guest lies 1.57 Å from the nearest site, which is one of Al.", "guest's nearest atoms' distances, Å": {"Al": [2.17, 2.17], "Ir": [2.26, 2.47, 2.47, 2.76]}, "guest's Bader charge, e": -0.72, "guest's Bader volume, Å³": 15.5, "quanta of the guest's vibrations, meV": [21, 36, 42], "relaxation volume, Å³": 33.5, "strain energy of the fixed cell, eV": 0.61, "atoms around the guest (x y z from it, Å)": "Al 0.45 2.07 0.45; Al 0.45 -2.07 0.45; Ir -1.60 0.00 -1.60; Ir -1.25 0.00 2.14; Ir 2.14 0.00 -1.25; Ir 1.95 0.00 1.95; Al -2.66 -1.43 0.32; Al 0.32 1.43 -2.66; Al 0.32 -1.43 -2.66; Al -2.66 1.43 0.32; Ir -1.20 -2.99 -1.20; Ir -1.20 2.99 -1.20"}}]}, "at the Al vacancy": {"lone vacancy's formation energy, eV": {"r²SCAN": 1.42, "r²SCAN+rVV10": 1.49, "PBEsol": 1.56, "RPBE": 1.27}, "solution energy, with the making of the vacancy, eV": {"from Br₂ gas": {"static": {"r²SCAN": 7.13, "r²SCAN+rVV10": 6.94, "PBEsol": 5.96, "RPBE": 6.38}, "with zero-point energies": {"r²SCAN": 7.15, "r²SCAN+rVV10": 6.96, "PBEsol": 5.98, "RPBE": 6.4}}, "from HBr, leaving H₂": {"static": {"r²SCAN": 7.67, "r²SCAN+rVV10": 7.47, "PBEsol": 6.49, "RPBE": 6.86}, "with zero-point energies": {"r²SCAN": 7.67, "r²SCAN+rVV10": 7.48, "PBEsol": 6.49, "RPBE": 6.86}}}, "binding energy, eV": {"static": {"r²SCAN": 5.4, "r²SCAN+rVV10": 5.56, "PBEsol": 5.71, "RPBE": 5.09}, "with zero-point energies": {"r²SCAN": 5.43, "r²SCAN+rVV10": 5.59, "PBEsol": 5.73, "RPBE": 5.11}}, "agreement": "r²SCAN, r²SCAN+rVV10, PBEsol and RPBE put the static binding energy from 5.09 to 5.71 eV, a spread of 11% of r²SCAN's value.", "log₁₀ of the vacancies per host atom that would trap half of the guests": {"100 °C": {"r²SCAN": -72.6, "r²SCAN+rVV10": -74.8, "PBEsol": -76.9, "RPBE": -68.4}, "400 °C": {"r²SCAN": -40.1, "r²SCAN+rVV10": -41.3, "PBEsol": -42.5, "RPBE": -37.8}, "800 °C": {"r²SCAN": -25.0, "r²SCAN+rVV10": -25.7, "PBEsol": -26.5, "RPBE": -23.5}}, "in r²SCAN": {"form": "The guest is on a site of Al, 0.0 Å from its centre.", "guest's nearest atoms' distances, Å": {"Ir": [2.72, 2.72, 2.72, 2.72, 2.72, 2.72, 2.72, 2.72], "Al": [3.0, 3.0, 3.0, 3.0, 3.0, 3.0]}, "guest's Bader charge, e": -0.26, "guest's Bader volume, Å³": 15.1, "quanta of the guest's vibrations, meV": [20, 20, 20], "relaxation volume, Å³": 10.6, "strain energy of the fixed cell, eV": 0.06, "atoms around the guest (x y z from it, Å)": "Ir 1.57 -1.57 -1.57; Ir -1.57 1.57 -1.57; Ir 1.57 1.57 1.57; Ir -1.57 -1.57 -1.57; Ir 1.57 -1.57 1.57; Ir -1.57 1.57 1.57; Ir -1.57 -1.57 1.57; Ir 1.57 1.57 -1.57; Al -3.00 0.00 0.00; Al 0.00 0.00 3.00; Al 0.00 -3.00 0.00; Al 0.00 0.00 -3.00; Al 3.00 0.00 0.00; Al 0.00 3.00 0.00"}}, "at the Ir vacancy": {"lone vacancy's formation energy, eV": {"r²SCAN": 0.67, "r²SCAN+rVV10": 0.73, "PBEsol": 0.66, "RPBE": 0.59}, "solution energy, with the making of the vacancy, eV": {"from Br₂ gas": {"static": {"r²SCAN": 6.41, "r²SCAN+rVV10": 6.22, "PBEsol": 5.37, "RPBE": 5.86}, "with zero-point energies": {"r²SCAN": 6.42, "r²SCAN+rVV10": 6.24, "PBEsol": 5.38, "RPBE": 5.88}}, "from HBr, leaving H₂": {"static": {"r²SCAN": 6.95, "r²SCAN+rVV10": 6.76, "PBEsol": 5.9, "RPBE": 6.34}, "with zero-point energies": {"r²SCAN": 6.94, "r²SCAN+rVV10": 6.75, "PBEsol": 5.89, "RPBE": 6.34}}}, "binding energy, eV": {"static": {"r²SCAN": 5.38, "r²SCAN+rVV10": 5.52, "PBEsol": 5.4, "RPBE": 4.92}, "with zero-point energies": {"r²SCAN": 5.41, "r²SCAN+rVV10": 5.55, "PBEsol": 5.43, "RPBE": 4.95}}, "agreement": "r²SCAN, r²SCAN+rVV10, PBEsol and RPBE put the static binding energy from 4.92 to 5.52 eV, a spread of 11% of r²SCAN's value.", "log₁₀ of the vacancies per host atom that would trap half of the guests": {"100 °C": {"r²SCAN": -73.5, "r²SCAN+rVV10": -75.3, "PBEsol": -73.8, "RPBE": -67.4}, "400 °C": {"r²SCAN": -41.0, "r²SCAN+rVV10": -42.1, "PBEsol": -41.3, "RPBE": -37.7}, "800 °C": {"r²SCAN": -26.0, "r²SCAN+rVV10": -26.7, "PBEsol": -26.1, "RPBE": -23.9}}, "in r²SCAN": {"form": "The guest is on a site of Ir, 0.37 Å from its centre.", "guest's nearest atoms' distances, Å": {"Al": [2.51, 2.51, 2.51, 2.51, 2.82, 2.82, 2.82, 2.82], "Ir": [2.71, 3.1, 3.1, 3.1, 3.1]}, "guest's Bader charge, e": -1.03, "guest's Bader volume, Å³": 18.8, "quanta of the guest's vibrations, meV": [14, 15, 15], "relaxation volume, Å³": 10.7, "strain energy of the fixed cell, eV": 0.06, "atoms around the guest (x y z from it, Å)": "Al 1.15 -1.58 1.58; Al 1.15 1.58 -1.58; Al 1.15 1.58 1.58; Al 1.15 -1.58 -1.58; Ir 2.71 0.00 0.00; Al -1.87 1.49 1.49; Al -1.87 -1.49 -1.49; Al -1.87 -1.49 1.49; Al -1.87 1.49 -1.49; Ir -0.41 0.00 3.08; Ir -0.41 -3.08 0.00; Ir -0.41 0.00 -3.08; Ir -0.41 3.08 0.00; Ir -3.39 0.00 0.00"}}}, "notes_on_the_results": {"doubts": ["In r²SCAN, vacancies of all its elements, in the crystal's own proportions, cost only -0.02 eV each. So the real crystal is probably full of them, and the ideal one may describe it poorly.", "The fixed cell holds 0.61 eV of strain with the lowest interstitial, and in a larger one its energy would probably be lower by half of that or more."]}, "run_times": ["a perfect crystal, relaxed in r²SCAN in VASP, 4 runs (1 to 2 atoms): 28 to 86 s each on 32 vCPUs (AMD EPYC, Intel Xeon).", "a perfect crystal, relaxed in PBEsol in VASP, 3 runs (1 to 2 atoms): 27 to 42 s each on 32 vCPUs (AMD EPYC).", "a perfect crystal, relaxed in RPBE in VASP, 3 runs (1 to 2 atoms): 27 to 52 s each on 32 vCPUs (AMD EPYC).", "a perfect crystal, relaxed in r²SCAN+rVV10 in VASP, 3 runs (1 to 2 atoms): 52 to 92 s each on 32 vCPUs (AMD EPYC, Intel Xeon).", "a reference gas, relaxed in r²SCAN in VASP, with its vibrations, 3 runs (2 atoms): 171 to 225 s each on 16 vCPUs (AMD EPYC).", "a reference gas, relaxed in PBEsol in VASP, with its vibrations, 3 runs (2 atoms): 78 to 195 s each on 16 vCPUs (AMD EPYC).", "a reference gas, relaxed in RPBE in VASP, with its vibrations, 3 runs (2 atoms): 80 to 177 s each on 16 vCPUs (AMD EPYC).", "a reference gas, relaxed in r²SCAN+rVV10 in VASP, with its vibrations, 3 runs (2 atoms): 389 to 766 s each on 16 vCPUs (AMD EPYC).", "single points in r²SCAN and r²SCAN+rVV10 in VASP, with Bader charges by critic2, and r²SCAN's levels on the fine mesh, 8 runs (107 to 109 atoms): 1,834 to 4,762 s each on 32 vCPUs (AMD EPYC, Intel Xeon).", "a PBEsol single point in VASP, on the coarse mesh, 8 runs (107 to 109 atoms): 446 to 609 s each on 16 vCPUs (AMD EPYC, Intel Xeon).", "a RPBE single point in VASP, on the coarse mesh, 8 runs (107 to 109 atoms): 338 to 590 s each on 16 vCPUs (AMD EPYC, Intel Xeon).", "a search for forms and paths with the learned potential PET-OMat-S 1.0, which only proposes structures (109 atoms): 409 s on 8 vCPUs (Intel Xeon).", "a search for forms and paths with the learned potential PET-MAD-S 1.6, which only proposes structures (109 atoms): 624 s on 8 vCPUs (Intel Xeon).", "the choice of the next runs, with any further paths from the learned potential PET-OMat-S 1.0, 3 runs: 1 to 2 s each on 4 vCPUs (AMD EPYC, Intel Xeon).", "a r²SCAN single point in VASP, to screen a proposed structure, 7 runs (107 to 109 atoms): 416 to 830 s each on 16 vCPUs (AMD EPYC, Intel Xeon).", "a r²SCAN relaxation in VASP, with the guest's force constants, 4 runs (108 to 109 atoms): 1,269 to 2,365 s each on 32 vCPUs (AMD EPYC).", "a r²SCAN search for a saddle in VASP, with the guest's force constants and a descent to its ends (109 atoms): 4,128 s on 32 vCPUs (Intel Xeon).", "PBEsol single points in VASP, with and without spin, 4 runs (108 to 109 atoms): 1,214 to 1,506 s each on 16 vCPUs (AMD EPYC, Intel Xeon).", "a search for single sites' forms with the learned potential PET-MAD-S 1.6, which only proposes structures, 2 runs (107 atoms): 294 to 433 s each on 4 vCPUs (AMD EPYC).", "a search for single sites' forms with the learned potential PET-OMat-S 1.0, which only proposes structures, 2 runs (107 atoms): 166 to 245 s each on 4 vCPUs (AMD EPYC).", "a r²SCAN relaxation in VASP, 2 runs (107 atoms): 640 to 984 s each on 32 vCPUs (AMD EPYC).", "a search for the guest's forms at a vacancy with the learned potential PET-OMat-S 1.0, which only proposes structures, 4 runs (108 atoms): 81 to 148 s each on 8 vCPUs (AMD EPYC, Intel Xeon).", "a search for the guest's forms at a vacancy with the learned potential PET-MAD-S 1.6, which only proposes structures, 2 runs (108 atoms): 173 to 215 s each on 8 vCPUs (AMD EPYC, Intel Xeon)."]}